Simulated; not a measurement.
{"formula": "Fr2KAuF6", "space_group": "Fm-3m", "property": "band gap", "method": {"name": "HSE06, without phonons or spin–orbit coupling, but for the values that name the coupling", "program": "dft", "known_error": "We have no test on such magnets, and in our tests on 44 magnetic insulators of 3d metals HSE06 missed the measured gap by 0.7 eV on average."}, "notes": ["Whether the gap is direct is judged in the zone of the magnetic cell, which is twice as large as the crystal's primitive cell and folds its bands.", "That is with the moments along c, and is only an estimate, since a magnet's band edges may be other states in the two methods.", "The remaining notes are on the crystal's structure and ground state.", "Nearly all the compounds of Fr from which the hull is built are copies of like elements' compounds, so a missing competing phase is likelier than usual.", "r²SCAN can choose the wrong magnetic order, or give one to a crystal that really has none."], "structure": {"cell": {"a": 9.354}, "sites": [["Fr", "8c", 0.25, 0.25, 0.25], ["K", "4a", 0, 0, 0], ["Au", "4b", 0.5, 0.5, 0.5], ["F", "24e", 0.273, 0, 0]], "relaxed_in": "r²SCAN", "starting_structure": "a guess, made by putting other elements into another crystal's structure, with its cell estimated from like compounds, by learned potentials and a fit to DFT's volumes"}, "values": {"band_gap_eV": 3.08, "gap_type": "direct", "least_direct_gap_eV": 3.08, "band_gap_with_spin_orbit_eV": 2.98}, "ground_state": {"method": "r²SCAN", "program": "dft", "energy_above_hull_meV_per_atom": 17, "band_gap_eV": 1.64, "band_gap_with_spin_orbit_eV": 1.54, "magnetic_order": "antiferromagnetic"}, "notes_on_the_results": {"notes": ["The gap with spin–orbit coupling is HSE06's, less the 0.10 eV that the coupling takes from the gap in r²SCAN on this structure."]}, "run_times": {"this_property": ["HSE06 single point with band energies (20 atoms, 16 k-points, bands at 1 k-point, spin-polarised): 41 s on 32 vCPUs (Intel Xeon)."]}}